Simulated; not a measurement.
{"reaction": "Rh(OH)2F4 + H2O → Rh(OH)3F3 + HF", "what": "Protolysis in the gas: the OH of H2O takes the place of F on Rh, and that leaves with its H.", "about": "One reaction of two uncharged molecules in the gas. The first is a precursor for atomic layer or chemical vapour deposition, a fragment of one or the product of its earlier exchanges, and the other a co-reactant, etchant, by-product or radical that it may meet. Such reactions run where doses overlap, and are only analogues of those on a surface. The reaction was listed by rule, so the same pair may react faster in another way, and its molecules may never have been made. Each is taken as a monomer, though some, such as BH3 and many of Al's, dimerise. Formulas show which atoms are joined, and no multiple bonds.", "method": {"program": "PySCF 2.15.1, in Gaussian basis sets with density fitting. Elements beyond Kr have scalar-relativistic core potentials, and lighter ones no relativity.", "search": "The learned potential OrbMol-v2 searched each molecule's shapes, conformers and spins. It sought the path from random guesses with the bonds half made, and by drawing the free molecules together, and followed each saddle down on both sides. Isomers of one complex are taken to interconvert freely.", "structures": "The lowest few forms of each molecule and the lowest path's saddles were relaxed in ωB97X-D3(BJ), in def2-TZVP with def2-SVP on C and H. So were that path's intermediates, and the reactants' complex and the deepest one where the potential binds them by over 34 kJ/mol, in one whole spin. That functional also gave the harmonic vibrations (by finite differences), the dipoles, the Mayer bond orders and the Hirshfeld charges, whose free atoms are spherical, spin-restricted Hartree–Fock ones.", "energies": "Single points on those structures in def2-TZVPD, with no counterpoise correction. ωB97M-V is the main method, and each molecule has the spin that is lowest in it. Open shells are unrestricted, and so is a singlet saddle, pair's complex or molecule with a partly filled d shell, where ωB97X-D3(BJ) finds that lower. Those states were tested for stability only in that functional, from which the others start. The d⁰ molecules of Cr, Ru and Os were tested too, unless a doubt says otherwise, but are taken as open shells only where all four functionals prefer that by 8 kJ/mol or more, since exact exchange favours it. Other singlet molecules are restricted and untested. r²SCAN has no exact exchange, and usually puts barriers too low. Spin–orbit coupling is left out, but for the levels of free O, OH and halogen atoms, which are from separate first-order PBE0 runs in our DFT code.", "CCSD(T)": "On restricted Hartree–Fock orbitals with a frozen core, in def2-TZVPP, plus MP2's change on going to def2-QZVPP. It isn't extrapolated to a complete basis. Transition metals' outer s and p shells, and the d shells of Ga to Br and In to I, are correlated in these valence bases with no counterpoise correction, which overbinds their saddles and complexes (by up to 26 kJ/mol, or 39%, in a few tests in MP2).", "thermal_terms": "Ideal gases at 1 bar, of rigid rotors with unscaled harmonic vibrations, each in one conformer. The entropy of modes under about 100 cm⁻¹ is damped by Grimme's formula. All the methods share these terms.", "rates": "Transition-state theory from the free reactants over each saddle, with Eckart's tunnelling. That is in series with their meeting, as hard spheres 5 Å across, and with the products' parting, by detailed balance with such a meeting (or for a single product, with its falling apart at kT/h). They're forward rates, in the limit of high pressure, with any complex in a steady state. An error of 10 kJ/mol changes one eightfold at 300 °C. The shared entropies' error can be tenfold too, and isn't in the spread."}, "known_errors": ["Against measurements on small molecules, ωB97M-V missed three of our five marks. Its reaction enthalpies are off by 7 kJ/mol on average (8%) in 27 cases with no transition metal, which passed, and by 20 (24%) in 14 with one, which missed. Its 16 rates of abstraction are off threefold on average, which passed. Its 12 other rates are off twentyfold, and their changes between like cases by 106%, which missed. The worst are its only two of transition metals: Ti(NMe2)4 with NH3 is ten million times too slow, for no known reason, and Fe(CO)4 with H2, which changes spin, 20,000 times too fast. Its 20 activation energies are off by 7 kJ/mol (42%), which missed. In that order CCSD(T), which lacks that Ti case, is off by 6%, 16%, elevenfold, eightfold and 21%. Four more cases have no calculated rate. Nearly all the rates are of silanes and germanes, and none is of Mo, W, Ru, Rh or Ir, nor of an exchange between centres, a silylation, an addition to an oxo or a transfer of O.", "In 47 random cases with a rate, most of them small, a separate search from other random starts gave one over ten times higher in 1 (2%), by 300,000 times, and over ten times lower in 2.", "DFT refines only the potential's lowest saddle for a stage, unless that fails. "], "molecules": {"Rh(OH)2F4": {"spin": "quartet", "other_spins_over_it_kJ_mol": {"doublet, as one determinant that mixes spins (⟨S²⟩ is 1.76 in ωB97M-V), so the pure spin's gap can be far from this": {"ωB97M-V": 6.3, "PW6B95-D3(BJ)": 18.5, "PBE0-D3(BJ)": 21.0, "r²SCAN-D4": 44.9}}, "reacting_bonds": ["Rh–F 1.87 Å, order 0.78"], "charges_e": ["Rh +0.86"], "dipole_D": 1.73, "symmetry_number": 2}, "H2O": {"spin": "singlet", "reacting_bonds": ["H–O 0.96 Å, order 1.00"], "dipole_D": 2.05, "symmetry_number": 2}, "Rh(OH)3F3": {"spin": "quartet", "other_spins_over_it_kJ_mol": {"doublet, as one determinant that mixes spins (⟨S²⟩ is 1.76 in ωB97M-V), so the pure spin's gap can be far from this": {"ωB97M-V": 1.9, "PW6B95-D3(BJ)": 8.7, "PBE0-D3(BJ)": 5.6, "r²SCAN-D4": -1.7}}, "reacting_bonds": ["Rh–O 1.94 Å, order 0.76"], "charges_e": ["Rh +0.84"], "dipole_D": 2.6, "symmetry_number": 1}, "HF": {"spin": "singlet", "reacting_bonds": ["H–F 0.93 Å, order 0.97"], "dipole_D": 1.9, "symmetry_number": 1}}, "reaction_enthalpy_at_298_K_kJ_mol": {"ωB97M-V": -15.0, "PW6B95-D3(BJ)": -13.9, "PBE0-D3(BJ)": -8.3, "r²SCAN-D4": 28.5, "CCSD(T)": -25.1, "range": "53.6 kJ/mol, 295% of their mean size", "signs": "differ"}, "of_which_zero_point_kJ_mol": 4.0, "reaction_entropy_at_298_K_J_mol_K": -12.1, "ωB97M-V_reaction_free_energy_at_1_bar_kJ_mol": {"100 °C": -10.4, "200 °C": -9.2, "300 °C": -8.1, "400 °C": -7.0}, "paths": [{"whole_spin": "quartet", "tries": 424, "path": "The lowest found. A lower one may exist.", "stages": [{"saddle_between": "the reactants' complex and the products' complex, by descents in DFT", "imaginary_mode_cm-1": "183i", "enthalpy_over_the_free_reactants_at_298_K_kJ_mol": {"ωB97M-V": 38.5, "PW6B95-D3(BJ)": 44.4, "PBE0-D3(BJ)": 54.5, "r²SCAN-D4": 82.8, "CCSD(T)": 65.4, "range": "44.3 kJ/mol, 78% of their mean size", "signs": "agree"}, "of_which_zero_point_kJ_mol": 7.2, "entropy_at_298_K_J_mol_K": -140.2, "parting": ["Rh–F 2.53 Å, order 0.20", "H–O 1.84 Å, order 0.04"], "forming": ["Rh–O 2.40 Å, order 0.37", "H–F 0.94 Å, order 0.91"], "other_bonds_between_the_two": ["O–O 2.11 Å, order 0.27"], "charge_on_the_first_reactants_atoms_e": -0.17, "spin_on_them": 2.24, "structure_Å": "Rh 0.00 0.00 0.00; F -0.92 -1.32 -0.95; F 0.78 -1.29 1.10; F -1.08 1.32 -0.76; F -2.16 -0.40 1.26; O 1.21 -0.13 -1.34; H 0.84 -0.85 -1.89; O 1.10 1.46 0.62; H 0.57 2.27 0.52; O -0.21 0.95 2.19; H -1.85 0.15 1.95; H 0.50 0.40 2.58"}], "lowest_complexes_found": [{"what": "the reactants' complex", "enthalpy_over_the_free_reactants_at_298_K_kJ_mol": {"ωB97M-V": -59.4, "PW6B95-D3(BJ)": -50.6, "PBE0-D3(BJ)": -50.3, "r²SCAN-D4": -31.8, "range": "27.6 kJ/mol, 57% of their mean size", "signs": "agree"}, "entropy_at_298_K_J_mol_K": -146.1, "parting": ["Rh–F 1.90 Å, order 0.68", "H–O 0.99 Å, order 0.91"], "forming": ["Rh–O 3.27 Å, order 0.03", "H–F 1.64 Å, order 0.10"], "other_bonds_between_the_two": ["O–O 2.12 Å, order 0.40"], "charge_on_the_first_reactants_atoms_e": -0.17, "spin_on_them": 2.68}, {"what": "the products' complex", "enthalpy_over_the_free_reactants_at_298_K_kJ_mol": {"ωB97M-V": -59.0, "PW6B95-D3(BJ)": -53.1, "PBE0-D3(BJ)": -52.4, "r²SCAN-D4": -18.5, "range": "40.5 kJ/mol, 89% of their mean size", "signs": "agree"}, "entropy_at_298_K_J_mol_K": -143.4, "parting": ["Rh–F 3.50 Å, order 0.00", "H–O 3.02 Å, order 0.00"], "forming": ["Rh–O 1.91 Å, order 0.86", "H–F 0.96 Å, order 0.87"], "other_bonds_between_the_two": ["O–O 2.22 Å, order 0.24"], "charge_on_the_first_reactants_atoms_e": -0.11, "spin_on_them": 2.58}]}], "rates": {"°C": [100, 200, 300, 400], "log10_rate_constant_cm3_per_molecule_and_s": {"ωB97M-V": [-19.2, -17.9, -17.0, -16.4], "PW6B95-D3(BJ)": [-20.0, -18.5, -17.6, -16.9], "PBE0-D3(BJ)": [-21.4, -19.7, -18.5, -17.6], "r²SCAN-D4": [-25.4, -22.8, -21.1, -19.8], "CCSD(T)": [-22.9, -20.9, -19.5, -18.5], "range": [6.2, 4.9, 4.1, 3.4]}, "ωB97M-V_log10_chance_per_collision": [-9.9, -8.7, -7.9, -7.3], "ωB97M-V_limited_at_300_°C_by": "a saddle", "ωB97M-V_tunnelling_factor_at_the_highest_saddle": [1.0, 1.0, 1.0, 1.0]}, "doubts": ["Some of these results are doubtful; see the notes after them."], "notes_on_the_results": {"doubts": ["CCSD(T) is unsure for Rh(OH)2F4, whose T1 diagnostic is 0.052.", "CCSD(T) is unsure for the quartet saddle, whose T1 diagnostic is 0.050."]}, "run_times": ["search over shapes, conformers and spins, with the learned potential OrbMol-v2, 4 runs (2 to 10 atoms): 12 to 79 s each on 4 vCPUs (AMD EPYC, Intel Xeon).", "ωB97X-D3(BJ) relaxations and vibrations, and single points in four functionals, in PySCF, 2 runs (9 to 10 atoms): 5,510 to 6,587 s each on 16 vCPUs (AMD EPYC).", "ωB97X-D3(BJ) relaxations and vibrations, and single points in four functionals, in PySCF, 2 runs (2 to 3 atoms): 10 to 18 s each on 4 vCPUs (AMD EPYC).", "search for a reaction's path, with the learned potential OrbMol-v2, 2 runs (12 atoms): 343 to 785 s each on 16 vCPUs (AMD EPYC).", "ωB97X-D3(BJ) saddle search and vibrations, and single points in four functionals, in PySCF, 2 runs (12 atoms): 10,533 to 11,612 s each on 8 vCPUs (AMD EPYC, Intel Xeon).", "ωB97X-D3(BJ) relaxation of a complex, its vibrations, and single points in four functionals, in PySCF, 3 runs (12 atoms): 3,161 to 9,688 s each on 8 vCPUs (AMD EPYC).", "CCSD(T) in a triple-zeta basis, and MP2 in that and a quadruple-zeta one, in PySCF, 3 runs (9 to 12 atoms): 10,644 to 22,824 s each on 32 vCPUs (AMD EPYC).", "CCSD(T) in a triple-zeta basis, and MP2 in that and a quadruple-zeta one, in PySCF, 2 runs (2 to 3 atoms): 4 to 5 s each on 4 vCPUs (AMD EPYC).", "search for forms with the ligands in other places, with the learned potential OrbMol-v2 (10 atoms): 13 s on 4 vCPUs (AMD EPYC)."]}